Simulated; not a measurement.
{"formula": "Fr2AuCl4", "space_group": "P4/mmm", "property": "band gap", "method": {"name": "HSE06, without phonons or spin–orbit coupling, but for the values that name the coupling", "program": "dft", "known_error": "We have no test on such magnets, and in our tests on 44 magnetic insulators of 3d metals HSE06 missed the measured gap by 0.7 eV on average."}, "notes": ["Whether the gap is direct is judged in the zone of the magnetic cell, which is twice as large as the crystal's primitive cell and folds its bands.", "That is with the moments along c, and is only an estimate, since a magnet's band edges may be other states in the two methods.", "The remaining notes are on the crystal's structure and ground state.", "Nearly all the compounds of Fr from which the hull is built are copies of like elements' compounds, so a missing competing phase is likelier than usual.", "r²SCAN+rVV10 can choose the wrong magnetic order, or give one to a crystal that really has none."], "structure": {"cell": {"a": 7.669, "c": 4.633}, "sites": [["Fr", "2e", 0, 0.5, 0.5], ["Au", "1a", 0, 0, 0], ["Cl", "4j", 0.225, 0.225, 0]], "relaxed_in": "r²SCAN+rVV10", "starting_structure": "a guess, made by putting other elements into another crystal's structure, with its cell estimated from like compounds, by learned potentials and a fit to DFT's volumes"}, "values": {"band_gap_eV": 1.79, "gap_type": "indirect, but nearly direct", "least_direct_gap_eV": 1.82, "band_gap_with_spin_orbit_eV": 1.77, "sizes_of_the_largest_moments_within_atomic_spheres_μB": {"Au": 0.45, "Cl": 0.11}}, "ground_state": {"method": "r²SCAN+rVV10", "program": "dft", "energy_above_hull_meV_per_atom": 83, "band_gap_eV": 0.85, "band_gap_with_spin_orbit_eV": 0.82, "magnetic_order": "antiferromagnetic"}, "notes_on_the_results": {"notes": ["The gap with spin–orbit coupling is HSE06's, less the 0.02 eV that the coupling takes from the gap in r²SCAN+rVV10 on this structure."]}, "run_times": {"this_property": ["HSE06 single point with band energies (14 atoms, 2×2×2 k-mesh, bands at 3 k-points, spin-polarised): 31 s on 32 vCPUs (Intel Xeon)."]}}